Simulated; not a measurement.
{"formula": "Ca3La2Si4", "space_group": "Pnma", "property": "orbital make-up of the electronic states", "method": {"name": "r²SCAN, with Löwdin's projections of the states", "program": "our DFT code", "known_error": "In our tests on 61 crystals, our DFT code and VASP agreed within 0.05 eV on a centre and 1 point on a share nine times in ten, but another choice of orbitals often changes a share by 10 to 60% of itself, and typically moves a centre by 0.1 eV, or by 0.3 for an early metal's d and 0.7 for a metal's p."}, "notes": ["Our DFT code projects the states on free atoms' orbitals, made orthogonal by Löwdin's method, and our own script averages over energy, so counts and shares are approximate.", "A shell's centre is the mean energy of the middle 80% of its filled states, over all its element's atoms, and its marks are the means around their 10% and 90% points. Its count includes its share of the bonds, so a formally empty shell has one too.", "Energies are from the valence-band top, and states are counted down to −12 eV, or −17 for La 5d and Si 3p. A shell may have gaps between its marks, so its centre is a mean and needn't be a level. Weight in a distant band can pull a mark far out, and the centre too.", "The shares of the highest filled and the lowest empty state are means over any states that are degenerate with them. Those within 0.3 eV can differ, since a flatter band nearby can outweigh that state.", "The rest of the states lies in shells that aren't named, such as most elements' outer s, or in no orbital, as between the atoms. Most metals' empty p shells aren't projected on, so their neighbours' counts and shares take in part of that weight.", "The empty d shell of Ca is projected on for the shares, and not for the counts.", "The d shells of Ca and La are wide enough to take in part of the neighbours' states, so their weight in the filled states can be too high.", "The f shell of La is empty in the free atom, so its count is mixed in from other states, and its weight in the filled states depends much on the projection.", "r²SCAN puts the empty f levels of La too low, so their share of the lowest empty states can be too high."], "caution": "The crystal's structure or ground state is in some doubt; see the notes after the results.", "values": {"filled_shells": {"La 5d": {"electrons_per_atom": 2.1, "centre_eV": -1.99, "lower_mark_eV": -6.4, "upper_mark_eV": -0.6}, "La 4f": {"electrons_per_atom": 0.2, "centre_eV": -1.22, "lower_mark_eV": -4.0, "upper_mark_eV": -0.3}, "Si 3p": {"electrons_per_atom": 3.5, "centre_eV": -1.79, "lower_mark_eV": -3.9, "upper_mark_eV": -0.5}}, "shares_within_0.3_eV_of_the_valence_band_top_percent": {"Si 3p": 53, "Ca 3d": 26, "La 5d": 13, "La 4f": 4, "the rest": 5}, "shares_within_0.3_eV_of_the_conduction_band_bottom_percent": {"La 5d": 51, "Ca 3d": 24, "Si 3p": 12, "La 4f": 3, "the rest": 10}, "shares_of_the_highest_filled_state_percent": {"Si 3p": 55, "Ca 3d": 28, "La 5d": 9, "La 4f": 4, "the rest": 4}, "shares_of_the_lowest_empty_state_percent": {"La 5d": 51, "Ca 3d": 21, "Si 3p": 14, "La 4f": 2, "the rest": 11}}, "structure": {"cell": {"a": 7.629, "b": 15.378, "c": 8.042}, "sites": [["Ca", "4c", 0.1409, 0.25, -0.0023], ["Ca", "8d", 0.1835, 0.6218, 0.1814], ["La", "8d", 0.0322, 0.5997, 0.6867], ["Si", "4c", 0.0255, 0.25, 0.5907], ["Si", "4c", 0.2507, 0.25, 0.3767], ["Si", "8d", 0.1389, 0.0382, 0.9743]], "relaxed_in": "r²SCAN", "starting_structure": "a guess, made by putting other elements into another crystal's structure, and relaxing or resizing it with learned potentials"}, "ground_state": {"method": "r²SCAN", "program": "our DFT code", "energy_above_hull_meV_per_atom": 0, "magnetic_order": "none"}, "notes_on_the_results": {"notes": ["The remaining notes are on the crystal's structure and ground state.", "Learned potentials relaxed some other structures of this formula and put them higher, and DFT didn't calculate them, so one may still be lower.", "In r²SCAN, a gap as narrow as this crystal's is often half the real one, or less."]}, "run_times": {"this_property": ["Our DFT code, r²SCAN single point with density of states, 2 runs (36 atoms, 48 k-points, 224-point k-mesh for the density of states): 6.4 to 6.5 min each on 16 vCPUs (Intel Xeon).", "Of these, the runs added for the analysis of the shells (methods run: r²SCAN) used 1.7 vCPU-hours.", "Of these, the runs added for the analysis of the band edges (methods run: r²SCAN) used 1.7 vCPU-hours.", "A calculation may also rest on runs that weren't added for it."]}}